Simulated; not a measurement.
{"formula": "RbAtCl4", "space_group": "I4/mcm", "property": "orbital make-up of the electronic states", "method": {"name": "r²SCAN+rVV10, with Löwdin's projections of the states", "program": "our DFT code", "known_error": "In our tests on 61 crystals, our DFT code and VASP agreed within 0.05 eV on a centre and 1 point on a share nine times in ten, but another choice of orbitals often changes a share by 10 to 60% of itself, and typically moves a centre by 0.1 eV, or by 0.3 for an early metal's d and 0.7 for a metal's p."}, "notes": ["Our DFT code projects the states on free atoms' orbitals, made orthogonal by Löwdin's method, and our own script averages over energy, so counts and shares are approximate.", "A shell's centre is the mean energy of the middle 80% of its filled states, over all its element's atoms, and its marks are the means around their 10% and 90% points. Its count includes its share of the bonds, so a formally empty shell has one too.", "Energies are from the valence-band top, and states are counted down to −17 eV. A shell may have gaps between its marks, so its centre is a mean and needn't be a level. Weight in a distant band can pull a mark far out, and the centre too.", "The shares of the highest filled and the lowest empty state are means over any states that are degenerate with them. Those within 0.3 eV can differ, since a flatter band nearby can outweigh that state.", "The rest of the states lies in shells that aren't named, such as most elements' outer s, or in no orbital, as between the atoms. Most metals' empty p shells aren't projected on, so their neighbours' counts and shares take in part of that weight.", "These states are calculated without spin–orbit coupling, which would split At 6p and Rb 4p.", "The remaining notes are on the crystal's structure and ground state.", "Nearly all the compounds of At from which the hull is built are copies of like elements' compounds, so a missing competing phase is likelier than usual.", "Spin–orbit coupling, left out unless a result names it, is strong in At. In our r²SCAN tests it raised four astatides' formation energies by 0.2 eV per At atom, lowered KAtF₄'s by as much, and narrowed the astatides' gaps by up to 0.9 eV.", "The gap of a halide in r²SCAN+rVV10 is typically 25 to 35% too narrow, by our tests."], "values": {"filled_shells": {"Rb 4p": {"electrons_per_atom": 6.0, "centre_eV": -8.82, "lower_mark_eV": -8.9, "upper_mark_eV": -8.8}, "At 6p": {"electrons_per_atom": 3.8, "centre_eV": null, "lower_mark_eV": null, "upper_mark_eV": 0.0}, "Cl 3p": {"electrons_per_atom": 5.5, "centre_eV": -1.78, "lower_mark_eV": -4.0, "upper_mark_eV": -0.9}}, "shares_within_0.3_eV_of_the_valence_band_top_percent": {"At 6p": 52, "Cl 3p": 46, "the rest": 1}, "shares_within_0.3_eV_of_the_conduction_band_bottom_percent": {"At 6p": 51, "Cl 3p": 39, "the rest": 10}, "shares_of_the_highest_filled_state_percent": {"At 6p": 51, "Cl 3p": 48, "the rest": 1}, "shares_of_the_lowest_empty_state_percent": {"At 6p": 49, "Cl 3p": 37, "the rest": 15}}, "structure": {"cell": {"a": 7.653, "c": 13.932}, "sites": [["Rb", "4a", 0, 0, 0.25], ["At", "4d", 0, 0.5, 0], ["Cl", "16l", 0.1704, 0.6704, 0.1299]], "relaxed_in": "r²SCAN+rVV10", "starting_structure": "a guess, made by putting other elements into another crystal's structure, with its cell estimated from like compounds, by learned potentials and a fit to DFT's volumes"}, "ground_state": {"method": "r²SCAN+rVV10", "program": "our DFT code", "energy_above_hull_meV_per_atom": 0, "magnetic_order": "none"}, "notes_on_the_results": {"notes": ["Part of At 6p lies far down, among the s bands, which pull its lower mark down to −8.4 eV, and can pull its centre too, which comes out at −3.11 eV, so neither is given as a value.", "The highest energy at which Rb 4p holds most of the states is −8.73 eV, and the next band begins 3.75 eV above that."]}, "run_times": {"this_property": ["Our DFT code, r²SCAN+rVV10 single point with density of states (12 atoms, 4×4×4 k-mesh, 9×9×9 k-mesh for the density of states): 10 s on 16 vCPUs (AMD EPYC)."]}}